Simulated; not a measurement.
{"material": "Pnma ZrPtGe(001) on R3m InSe(0001)", "family": "metals on semiconductors and insulators", "design": {"substrate": "InSe R3m", "film": "ZrPtGe", "fit": 1}, "method": "One abrupt interface between two stoichiometric slabs in vacuum, at 0 K, with the film strained to the substrate. Indices are on the axes of each space group's standard setting. Each crystal was relaxed beforehand in r²SCAN+rVV10 in VASP. The learned potential PET-MAD ranked its faces and endings, and with D3 chose the arrangement, and but for magnetic metals and some other magnets set the film's thinning and inner displacements and each slab's far face, which DFT holds as they are. r²SCAN+rVV10 in our DFT code (PAW, 480 eV, dipole correction) relaxed up to 6 Å on each side of the interface, and the same atoms of each slab alone, for up to three pairs of endings. The values are those of the pair with the highest work of separation less the cost of its two cuts, which is the potential's less what the bare slabs gain in DFT. Band edges are those of the unstrained bulk crystals in HSE06, plus any spin–orbit shift from r²SCAN in VASP, lined up by the atoms' potentials in each slab's middle, and followed to the interface along any field there.", "check_against_measurements": {"summary": "The barriers were compared with published measurements on 249 pairs, whatever face was measured and with a pair's two barriers related by its measured gap, and were 0.45 eV off for electrons and 0.53 for holes (root mean square), with the largest misses on wide gaps. Their differences between two substrates under one metal beat predicting none, though for electrons only narrowly without the gaps of over 5 eV, but those between two metals on one substrate didn't: they were 0.44 eV off against 0.38, though 70% of those measured at 0.2 eV or more had the right sign. The works were compared with those of 62 pairs, mostly from liquid drops on ceramics or glass and then raised by 28% (the median by which the solid metals' calculated surface energies exceed their liquids' measured surface tensions), and were 0.76 J/m² too high on average, most of all on nitrides, SiC and diamond, and their differences were worse than predicting none (1.04 against 0.54 J/m²). The dipole is unchecked. Where two metals' barriers were calculated to differ by 0.65 eV or more, the measured difference was typically a third of that, so a ranking of metals is the calculation's, and may not hold in real contacts. The 25 electron barriers that were calculated at 0.6 eV or less, with 1.5 eV or more for holes, were 0.5 eV too low on average. About a fifth of the library was added after this comparison: most of its magnets, ordered alloys and semimetals, every crystal of over 24 atoms, and those with Pr, Nd or a noble gas. Eleven electron barriers with those metals, seven of them Cr's, were then 0.77 eV off, or 0.43 without Cr on BN, which was 2.2 eV too low. Three more were stopped unfinished.", "properties": {"electron barrier": {"bar": "missed, with an error in a change of substrate of 0.63 eV, against a bar of 0.40 and 1.31 for predicting no change", "least_change_taken_as_resolved": "0.65 eV"}, "hole barrier": {"bar": "missed, with an error in a change of substrate of 0.80 eV, against a bar of 0.40 and 1.71 for predicting no change", "least_change_taken_as_resolved": "0.8 eV"}}, "failed": {"a barrier's change between two metals on one substrate": "an error of 0.44 eV, against a bar of 0.40 and 0.38 for predicting no change", "work of separation": "an error in a change of 1.04 J/m², against a bar of 0.45 and 0.54 for predicting no change"}}, "known_limit": "Against measurements of liquid metals on crystals with a gap, this method's works of separation did worse than predicting no change. They are those of ideal, clean faces, and can be many times the measured ones, above all on diamond, SiC and nitrides. Our DFT code often warns that a k-mesh, which is shifted off Γ, lacks the crystal's symmetry. For 107 bulk crystals with that warning, the HSE06 gaps were within 0.1 eV of VASP's. Its effect on the slabs is untested.", "warnings": ["Nothing tests how far the two crystals would react in time, or whether this interface could be grown. Other faces, endings or oxygen contents can give very different values."], "caution": "Some of these results are doubtful; see the notes after them.", "substrate": {"formula": "InSe", "space_group": "R3m", "lattice_lengths_A": [4.022, 4.022, 25.297], "face": "(0001)", "cells_in_the_ending": 1, "outer_planes_before_relaxing": "Se, In at 1.3 Å", "on_the_relaxed_bare_face": "each element's outermost atom lies at a depth of 0.0 Å for Se and 1.3 Å for In", "hse06_gap_eV": 1.12, "r2scan_rvv10_gap_without_spin_orbit_coupling_eV": 0.8, "spin_orbit_coupling_included": true, "bare_ionisation_energy_eV": 5.68, "bare_electron_affinity_eV": 4.55}, "film": {"formula": "ZrPtGe", "space_group": "Pnma", "lattice_lengths_A": [6.677, 3.977, 7.685], "face": "(001)", "cells_in_the_ending": 1, "outer_planes_before_relaxing": "Pt, Ge at 0.4 Å, Zr at 0.9 Å, Zr at 1.9 Å", "on_the_relaxed_bare_face": "each element's outermost atom lies at a depth of 0.0 Å for Pt, 0.1 Å for Ge and 0.7 Å for Zr", "note": "The lattice lengths are the unstrained crystal's, and the bare levels the strained film's.", "bare_work_function_eV": 4.47}, "fit": "1 cell of ZrPtGe(001) on 2 of InSe(0001), with [010] along [1-210], in 28.0 Å² and 42 atoms; the film is strained by +4.3% and +1.1% in the plane and −1.9% along its normal", "values": {"electron_barrier_eV": -0.2, "hole_barrier_eV": 1.32, "work_of_separation_J_per_m2": 0.9, "shortest_distance_across_A": 2.5, "interface_dipole_eV": 0.11}, "standard_errors": {"electron_barrier_eV": 0.2, "hole_barrier_eV": 0.2, "interface_dipole_eV": 0.2}, "definitions": {"electron_barrier_eV": "The substrate's conduction edge less the Fermi level.", "hole_barrier_eV": "The Fermi level less the substrate's valence edge.", "work_of_separation_J_per_m2": "The energy to part the interface into two relaxed slabs, with the film still strained.", "shortest_distance_across_A": "The shortest distance between an atom of the substrate and one of the film.", "interface_dipole_eV": "How far joining raises the film's levels against the substrate's, from where a common vacuum level puts them.", "standard_errors": "Rough allowances for tied endings, a field in a slab, charge in r²SCAN's bands or a semimetal's gap on the k-mesh. They aren't statistical, and leave out the method's own error."}, "search": ["the learned potential PET-MAD, with D3's dispersion, relaxed 48 placings of 3 pairs of endings, and has a work of separation of 1.05 J/m² for this one", "InSe ends, before relaxing and in one cell of its face, in Se, In at 1.3 Å", "ZrPtGe ends, before relaxing and in one cell of its face, in Pt, Ge at 0.4 Å, Zr at 0.9 Å, Zr at 1.9 Å"], "other_endings": ["in the same DFT with ZrPtGe ending in Pt, Pt at 1.0 Å, Ge at 1.4 Å, Zr at 1.9 Å, which ranks 0.18 J/m² behind: electron barrier 0.06 eV, hole barrier 1.07 eV, dipole +0.08 eV and work of separation 0.72 J/m², with a bare work function of 4.69 eV for ZrPtGe and Pt–Se nearest across (its joined cell's furthest atom, of Se, moved 0.41 Å; less sure, for charge in r²SCAN's own bands)", "in the same DFT with ZrPtGe ending in Ge, Zr at 0.5 Å, Zr at 1.5 Å, Ge at 2.0 Å, which ranks 0.31 J/m² behind: electron barrier 0.63 eV, hole barrier 0.50 eV, dipole −1.11 eV and work of separation 0.59 J/m², with a bare work function of 4.07 eV for ZrPtGe and Zr–Se nearest across (its joined cell's furthest atom, of Se, moved 2.23 Å; less sure, for a rearranged joined cell)"], "bonding": "shortest distance across 2.50 Å (Pt–Se, the film's atom first); contacts within 1.17 times their covalent radii and 0.7 Å of both atoms' shortest: Pt–Se 3.6 per nm² at 2.50 Å, Zr–Se 3.6 per nm² at 2.96 Å", "structure": {"cell_A": [[4.022, 0.0, 0.0], [0.0, 6.966, 0.0], [0.0, 0.0, 48.0]], "symbols": "Se In In Se Se In In Se Se In In Se Se In In Se Se In In Se Se In In Se Pt Ge Zr Zr Ge Pt Pt Ge Zr Zr Ge Pt Pt Ge Zr Zr Ge Pt", "substrate_atoms": 24, "positions_from_the_learned_potential_A": [[2.02, 3.49, 6.77], [0.0, 2.33, 8.05], [4.02, 2.32, 10.84], [4.02, 0.0, 12.11], [4.02, 2.32, 15.22], [2.01, 1.16, 16.49], [2.01, 1.16, 19.27], [4.02, 2.32, 20.55], [2.01, 1.16, 23.65], [4.02, 6.96, 24.91], [2.04, 3.52, 27.68], [2.04, 1.19, 28.92], [0.0, 0.01, 6.77], [2.02, 5.81, 8.05], [2.01, 5.81, 10.84], [2.01, 3.48, 12.11], [2.01, 5.81, 15.22], [0.0, 4.64, 16.49], [4.02, 4.64, 19.27], [2.01, 5.81, 20.55], [4.02, 4.64, 23.65], [2.01, 3.49, 24.89], [0.04, 6.86, 27.73], [0.03, 4.54, 29.11], [2.05, 5.08, 41.22], [2.04, 2.46, 41.23], [0.03, 0.64, 40.57], [0.03, 3.93, 39.74], [2.05, 6.07, 39.03], [2.05, 1.77, 38.66], [0.04, 6.78, 37.74], [0.03, 2.49, 37.3], [2.04, 4.42, 36.83], [2.04, 0.95, 35.81], [0.03, 5.96, 35.35], [0.04, 3.27, 34.89], [2.05, 5.24, 34.0], [2.05, 2.61, 33.57], [0.03, 0.53, 32.99], [0.03, 4.22, 31.97], [2.04, 6.05, 31.55], [2.05, 1.68, 31.35]], "relaxed_positions_A": [[2.02, 3.49, 6.77], [0.0, 2.33, 8.05], [4.02, 2.32, 10.84], [4.02, 0.0, 12.11], [4.02, 2.32, 15.22], [2.01, 1.16, 16.49], [2.01, 1.16, 19.27], [4.02, 2.32, 20.55], [2.01, 1.16, 23.65], [4.02, 6.96, 24.93], [2.03, 3.52, 27.67], [2.04, 1.2, 28.92], [0.0, 0.01, 6.77], [2.02, 5.81, 8.05], [2.01, 5.81, 10.84], [2.01, 3.48, 12.11], [2.01, 5.81, 15.22], [0.0, 4.64, 16.49], [4.02, 4.64, 19.27], [2.01, 5.81, 20.55], [4.02, 4.64, 23.65], [2.01, 3.5, 24.9], [0.03, 6.87, 27.73], [0.02, 4.55, 29.08], [2.05, 5.07, 41.26], [2.04, 2.45, 41.27], [0.03, 0.63, 40.61], [0.03, 3.92, 39.79], [2.04, 6.06, 39.07], [2.04, 1.76, 38.7], [0.03, 6.77, 37.78], [0.03, 2.48, 37.35], [2.04, 4.41, 36.87], [2.04, 0.93, 35.82], [0.03, 5.95, 35.39], [0.03, 3.24, 34.93], [2.04, 5.23, 34.06], [2.04, 2.6, 33.59], [0.03, 0.56, 33.07], [0.03, 4.21, 32.02], [2.04, 6.07, 31.64], [2.05, 1.73, 31.36]], "largest_force_eV_per_A": 0.011}, "notes_on_the_results": {"warnings": ["The Fermi level has reached r²SCAN's own conduction band, whose carriers hold it back, so the barriers are less sure. The edges are read just behind the relaxed atoms.", "A negative barrier's size isn't reliable, since the edges were corrected after the charge had settled, and the k-mesh misses the band's extremum. It means that there is little or no barrier, and that the other is about the gap."]}, "run_times": ["structure search with the learned potential PET-MAD and D3 (42 atoms): 115 s on 16 vCPUs (AMD EPYC).", "r²SCAN+rVV10 potentials and edges of a bulk crystal in our DFT code (4 atoms): 8 s on 16 vCPUs (Intel Xeon).", "HSE06 band edges of a bulk crystal in our DFT code (4 atoms): 13 s on 16 vCPUs (AMD EPYC).", "r²SCAN+rVV10 relaxation of a slab in our DFT code, 7 runs (18 to 42 atoms): 24 to 132 s each on 16 vCPUs (AMD EPYC, Intel Xeon).", "r²SCAN+rVV10 single point of a slab in our DFT code, 7 runs (18 to 42 atoms): 26 to 131 s each on 16 vCPUs (Intel Xeon)."]}